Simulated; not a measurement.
{"series": "Wet etching by HF₂⁻, with 3 further water molecules: Si(OH)–CH₂SiH₃, with OH or CH₂SiH₃ on the centre", "what_changes": "the number of CH₂SiH₃ groups on the centre", "about": "These values are gathered from the members' own records, and the series may have further members that aren't given here. A pair of members is compared in the methods that have both. The methods disagree on it if two put it in opposite orders, each by more than any stated margin, and it's otherwise too close to tell if one is within that margin. Signs are counted likewise. A percentage is null where the mean size is within the margin. Agreement between methods doesn't show that they're right.", "quantities": [{"quantity": "the free-energy barrier at 25 °C, in kJ/mol, as the largest rise from the separate reactants, their complex or an intermediate", "methods_and_checks": ["Each cluster is a free molecule, whose name gives the bond that breaks after a dash, or as atoms 1 and 2 of its SMILES, and one step's rate isn't a film's etch rate. The functionals' values are def2-TZVPD single points by PySCF 2.15.1, in SMD water unless another continuum is named, on B3LYP-D4's structures, which a learned potential proposed, and with B3LYP-D4's vibrations. Any CCSD(T) is Psi4 1.11's DLPNO, with MP2's correction to the basis limit and ωB97M-V's solvation. The separate reactants are the cluster alone, and the etchant with its waters, each at 1 mol/L but for water, which is pure. Every method's barrier is along the path whose top is the lowest found by ωB97M-V, though it may start from a minimum beside that path, and every method's highest free energy is on that same path, which needn't be the lowest by the other methods. These calculations missed their check against measurements. ωB97M-V's barriers are 13 kJ/mol (17%) off on average for molecules in water, and order 49 of 53 clearly different pairs rightly, but its differences are about as far off as the measured ones are large. Against films' etch rates it's 27 kJ/mol (30%) off for Si, Ge and their compounds, and 44 (54%) too low for metals' oxides. It orders only 24 of 35 clear pairs of films rightly, and wrongly makes nitride faster than silica in dilute HF, and Ge slower than Si in H₂O₂."], "members": [{"member": "Si(OH)₃–CH₂SiH₃", "note": "Associative.", "ωB97M-V": 152.7, "PBE0-D3(BJ)": 146.3, "r²SCAN-D4": 135.0, "LC-ωPBE-D3(BJ)": 170.4, "CCSD(T)": 157.1, "ωB97M-V in C-PCM": 145.8}, {"member": "Si(CH₂SiH₃)(OH)₂–CH₂SiH₃", "note": "Associative.", "ωB97M-V": 157.9, "PBE0-D3(BJ)": 154.9, "r²SCAN-D4": 141.9, "LC-ωPBE-D3(BJ)": 177.7, "ωB97M-V in C-PCM": 149.8}, {"member": "Si(CH₂SiH₃)₂(OH)–CH₂SiH₃", "note": "Associative.", "ωB97M-V": 164.6, "PBE0-D3(BJ)": 163.3, "r²SCAN-D4": 154.2, "LC-ωPBE-D3(BJ)": 182.0, "ωB97M-V in C-PCM": 152.9}], "agreement": {"margin": 4.0, "all methods": {"on_each_member's_sign": {"agree": 3, "disagree": 0}, "on_each_pair's_order": {"agree": 1, "disagree": 0, "too_close_to_tell": 2}}, "PBE0-D3(BJ) against ωB97M-V": {"on_each_member's_sign": {"agree": 3, "disagree": 0}, "on_each_pair's_order": {"agree": 3, "disagree": 0}, "mean_difference": -3.57, "mean_absolute_difference_as_percent_of_the_mean_size": 2.3, "mean_absolute_difference_in_changes_between_members_as_percent_of_their_mean_size": 42.9}, "r²SCAN-D4 against ωB97M-V": {"on_each_member's_sign": {"agree": 3, "disagree": 0}, "on_each_pair's_order": {"agree": 3, "disagree": 0}, "mean_difference": -14.7, "mean_absolute_difference_as_percent_of_the_mean_size": 9.3, "mean_absolute_difference_in_changes_between_members_as_percent_of_their_mean_size": 61.3}, "LC-ωPBE-D3(BJ) against ωB97M-V": {"on_each_member's_sign": {"agree": 3, "disagree": 0}, "on_each_pair's_order": {"agree": 3, "disagree": 0}, "mean_difference": 18.3, "mean_absolute_difference_as_percent_of_the_mean_size": 11.6, "mean_absolute_difference_in_changes_between_members_as_percent_of_their_mean_size": 20.2}, "ωB97M-V in C-PCM against ωB97M-V": {"on_each_member's_sign": {"agree": 3, "disagree": 0}, "on_each_pair's_order": {"agree": 1, "disagree": 0, "too_close_to_tell": 2}, "mean_difference": -8.9, "mean_absolute_difference_as_percent_of_the_mean_size": 5.6, "mean_absolute_difference_in_changes_between_members_as_percent_of_their_mean_size": 40.3}}}, {"quantity": "the path's highest free energy above the separate reactants at 25 °C, in kJ/mol", "methods_and_checks": ["Each cluster is a free molecule, whose name gives the bond that breaks after a dash, or as atoms 1 and 2 of its SMILES, and one step's rate isn't a film's etch rate. The functionals' values are def2-TZVPD single points by PySCF 2.15.1, in SMD water unless another continuum is named, on B3LYP-D4's structures, which a learned potential proposed, and with B3LYP-D4's vibrations. Any CCSD(T) is Psi4 1.11's DLPNO, with MP2's correction to the basis limit and ωB97M-V's solvation. The separate reactants are the cluster alone, and the etchant with its waters, each at 1 mol/L but for water, which is pure. Every method's barrier is along the path whose top is the lowest found by ωB97M-V, though it may start from a minimum beside that path, and every method's highest free energy is on that same path, which needn't be the lowest by the other methods. These calculations missed their check against measurements. ωB97M-V's barriers are 13 kJ/mol (17%) off on average for molecules in water, and order 49 of 53 clearly different pairs rightly, but its differences are about as far off as the measured ones are large. Against films' etch rates it's 27 kJ/mol (30%) off for Si, Ge and their compounds, and 44 (54%) too low for metals' oxides. It orders only 24 of 35 clear pairs of films rightly, and wrongly makes nitride faster than silica in dilute HF, and Ge slower than Si in H₂O₂."], "members": [{"member": "Si(OH)₃–CH₂SiH₃", "ωB97M-V": 152.7, "PBE0-D3(BJ)": 146.3, "r²SCAN-D4": 135.0, "LC-ωPBE-D3(BJ)": 170.4, "CCSD(T)": 157.1, "ωB97M-V in C-PCM": 145.8}, {"member": "Si(CH₂SiH₃)(OH)₂–CH₂SiH₃", "ωB97M-V": 157.9, "PBE0-D3(BJ)": 154.9, "r²SCAN-D4": 141.9, "LC-ωPBE-D3(BJ)": 177.7, "ωB97M-V in C-PCM": 149.8}, {"member": "Si(CH₂SiH₃)₂(OH)–CH₂SiH₃", "ωB97M-V": 164.6, "PBE0-D3(BJ)": 163.3, "r²SCAN-D4": 154.2, "LC-ωPBE-D3(BJ)": 182.0, "ωB97M-V in C-PCM": 152.9}], "agreement": {"margin": 4.0, "all methods": {"on_each_member's_sign": {"agree": 3, "disagree": 0}, "on_each_pair's_order": {"agree": 1, "disagree": 0, "too_close_to_tell": 2}}, "PBE0-D3(BJ) against ωB97M-V": {"on_each_member's_sign": {"agree": 3, "disagree": 0}, "on_each_pair's_order": {"agree": 3, "disagree": 0}, "mean_difference": -3.57, "mean_absolute_difference_as_percent_of_the_mean_size": 2.3, "mean_absolute_difference_in_changes_between_members_as_percent_of_their_mean_size": 42.9}, "r²SCAN-D4 against ωB97M-V": {"on_each_member's_sign": {"agree": 3, "disagree": 0}, "on_each_pair's_order": {"agree": 3, "disagree": 0}, "mean_difference": -14.7, "mean_absolute_difference_as_percent_of_the_mean_size": 9.3, "mean_absolute_difference_in_changes_between_members_as_percent_of_their_mean_size": 61.3}, "LC-ωPBE-D3(BJ) against ωB97M-V": {"on_each_member's_sign": {"agree": 3, "disagree": 0}, "on_each_pair's_order": {"agree": 3, "disagree": 0}, "mean_difference": 18.3, "mean_absolute_difference_as_percent_of_the_mean_size": 11.6, "mean_absolute_difference_in_changes_between_members_as_percent_of_their_mean_size": 20.2}, "ωB97M-V in C-PCM against ωB97M-V": {"on_each_member's_sign": {"agree": 3, "disagree": 0}, "on_each_pair's_order": {"agree": 1, "disagree": 0, "too_close_to_tell": 2}, "mean_difference": -8.9, "mean_absolute_difference_as_percent_of_the_mean_size": 5.6, "mean_absolute_difference_in_changes_between_members_as_percent_of_their_mean_size": 40.3}}}]}